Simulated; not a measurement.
{"series": "A free film of a compound in the phase wurtzite (P6₃mc) with (0001) faces, 2 layers of cations thick, in a 2×2 cell, at its crystal's own lattice, with 1 × (N³⁻ added on the polarisation's positive face and N³⁻ taken off on its negative one) in the cell", "what_changes": "the compound", "about": "These values are gathered from the members' own records, and the series may have further members that aren't given here. A pair of members is compared in the methods that have both. The methods disagree on it if two put it in opposite orders, each by more than any stated margin, and it's otherwise too close to tell if one is within that margin. Signs are counted likewise. A percentage is null where the mean size is within the margin. Agreement between methods doesn't show that they're right.", "quantities": [{"quantity": "the film's energy over the compound's usual crystal, in meV per cation", "methods_and_checks": ["Single points, in VASP unless another code is named, on r²SCAN+rVV10 structures that the learned potential PET-MAD searched, at 0 K with static nuclei. One-shot HSE06 is HSE06's energy and levels on r²SCAN+rVV10's orbitals, without self-consistency. It hasn't been checked against measurements. A search with twice the effort, from another seed, found a lower form, by over 0.02 J/m², in 3 of 34 films with an ending or moved ions that keep their phase. The largest gain was 0.09 J/m², or 8% of their mean surface energy. The records give the forms so found, but a film with no such start may have missed as much."], "members": [{"member": "AlN", "note": "It has left its phase, as it was cut. DFT relaxed no start in that phase. The gap of the film is closed in r²SCAN+rVV10, so electrons may have moved between its faces or into empty states. Its k-mesh is then too coarse, so its energies and the vacuum's step are unsure, and no band edge is given.", "r²SCAN+rVV10": 1784.4, "r²SCAN": 1689.6, "PBEsol": 1593.8, "LDA": 1673.4}, {"member": "GaN", "note": "It has left its phase, as it was cut. DFT relaxed no start in that phase.", "r²SCAN+rVV10": 1411.1, "r²SCAN": 1293.2, "PBEsol": 1230.6, "LDA": 1341.9, "one-shot HSE06": 1257.3, "HSE06": 1252.9}], "agreement": {"margin": 3.0, "all methods": {"on_each_member's_sign": {"agree": 2, "disagree": 0}, "on_each_pair's_order": {"agree": 1, "disagree": 0}}, "r²SCAN against r²SCAN+rVV10": {"on_each_member's_sign": {"agree": 2, "disagree": 0}, "on_each_pair's_order": {"agree": 1, "disagree": 0}, "mean_difference": -106.0, "mean_absolute_difference_as_percent_of_the_mean_size": 6.7, "mean_absolute_difference_in_changes_between_members_as_percent_of_their_mean_size": 6.2}, "PBEsol against r²SCAN+rVV10": {"on_each_member's_sign": {"agree": 2, "disagree": 0}, "on_each_pair's_order": {"agree": 1, "disagree": 0}, "mean_difference": -186.0, "mean_absolute_difference_as_percent_of_the_mean_size": 11.6, "mean_absolute_difference_in_changes_between_members_as_percent_of_their_mean_size": 2.7}, "LDA against r²SCAN+rVV10": {"on_each_member's_sign": {"agree": 2, "disagree": 0}, "on_each_pair's_order": {"agree": 1, "disagree": 0}, "mean_difference": -90.1, "mean_absolute_difference_as_percent_of_the_mean_size": 5.6, "mean_absolute_difference_in_changes_between_members_as_percent_of_their_mean_size": 11.2}}}, {"quantity": "the vacuum's level beside the polarisation's negative face, over that beside its positive one, in eV", "methods_and_checks": ["Single points, in VASP unless another code is named, on r²SCAN+rVV10 structures that the learned potential PET-MAD searched, at 0 K with static nuclei. One-shot HSE06 is HSE06's energy and levels on r²SCAN+rVV10's orbitals, without self-consistency. It hasn't been checked against measurements. A search with twice the effort, from another seed, found a lower form, by over 0.02 J/m², in 3 of 34 films with an ending or moved ions that keep their phase. The largest gain was 0.09 J/m², or 8% of their mean surface energy. The records give the forms so found, but a film with no such start may have missed as much."], "members": [{"member": "AlN", "note": "It has left its phase, as it was cut. DFT relaxed no start in that phase. The gap of the film is closed in r²SCAN+rVV10, so electrons may have moved between its faces or into empty states. Its k-mesh is then too coarse, so its energies and the vacuum's step are unsure, and no band edge is given.", "r²SCAN+rVV10": -0.5, "r²SCAN": -0.5, "PBEsol": -0.41, "LDA": -0.42}, {"member": "GaN", "note": "It has left its phase, as it was cut. DFT relaxed no start in that phase.", "r²SCAN+rVV10": 0.43, "r²SCAN": 0.43, "PBEsol": 0.35, "LDA": 0.35}], "agreement": {"margin": 0.05, "all methods": {"on_each_member's_sign": {"agree": 2, "disagree": 0}, "on_each_pair's_order": {"agree": 1, "disagree": 0}}, "r²SCAN against r²SCAN+rVV10": {"on_each_member's_sign": {"agree": 2, "disagree": 0}, "on_each_pair's_order": {"agree": 1, "disagree": 0}, "mean_difference": 0.0, "mean_absolute_difference_as_percent_of_the_mean_size": 0.0, "mean_absolute_difference_in_changes_between_members_as_percent_of_their_mean_size": 0.0}, "PBEsol against r²SCAN+rVV10": {"on_each_member's_sign": {"agree": 2, "disagree": 0}, "on_each_pair's_order": {"agree": 1, "disagree": 0}, "mean_difference": 0.005, "mean_absolute_difference_as_percent_of_the_mean_size": 18.3, "mean_absolute_difference_in_changes_between_members_as_percent_of_their_mean_size": 18.3}, "LDA against r²SCAN+rVV10": {"on_each_member's_sign": {"agree": 2, "disagree": 0}, "on_each_pair's_order": {"agree": 1, "disagree": 0}, "mean_difference": 0.0, "mean_absolute_difference_as_percent_of_the_mean_size": 17.2, "mean_absolute_difference_in_changes_between_members_as_percent_of_their_mean_size": 17.2}}}]}